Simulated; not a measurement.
{"title": "Diffusion of Nb through ordered Ti₂CN, as an interstitial", "series": ["Guests in ordered Ti₂CN, between the sites", "Nb in conducting nitrides, between the sites"], "method": "Plane-wave PAW DFT in our DFT code, in a neutral periodic cell of the ideal crystal, of fixed size, at 0 K, with no zero-point energy or spin–orbit coupling. The learned potential PET-OMat-S 1.0 proposed starting structures, and gives none of the values. r²SCAN relaxed them with quicker settings: a 2×2×2 k-mesh, a smearing of 0.2 eV, coarser grids, larger cores for a host's late metals, and plane waves that fade out around 390 eV. r²SCAN's energies are single points at those structures, on a 6×6×6 mesh (interpolated from a coarser one) with that cutoff at 510 eV and a search for lower electronic and magnetic states, and are extrapolated from a smearing of 0.1 eV to none. PBEsol, RPBE and optB86b-vdW gave single points on the coarse mesh, with spin only where r²SCAN has moments and with those structures stretched to each one's own lattice, and take r²SCAN's correction for the mesh.", "search": "The potential found 31 forms and tried 126 paths between them. r²SCAN then made 27 relaxations, screened the saddles that could matter by single points, and made 18 climbing-image elastic bands, from bent starts. No saddle's vibrations were calculated. The search lets the guest push out a host atom that stays near, but adds no other defect to the ideal crystal. This is diffusion through the perfect lattice, while in a real film grain boundaries are often much faster.", "definitions": "The migration barrier is the highest saddle of the lowest path found on which the guest can travel without end, over the defect's lowest form. The highest saddle over the guest's own element is the solution energy plus the barrier. The guest comes from body-centred cubic Nb. The host's formation energy takes its carbon from diamond. A relaxation volume is by how much the defect would swell the crystal at a fixed shape (which the bulk modulus also assumes), and directions are on the conventional cell's three axes.", "known_errors": "Interstitials' barriers in compounds haven't been checked against measurements. In tests, a final mesh 1.6 times as dense moved 9 barriers by 0.01 eV on average (0.4% of their size, and 0.03 eV at most), and 21 vacancies' formation energies by 0.03 eV on average (1.4% of their size, and 0.13 eV at most). Cells of twice the size moved 14 barriers by 0.09 eV on average (3.0% of their size, and 0.39 eV at most), and 12 vacancies' formation energies by 0.07 eV on average (2.3% of their size, and 0.29 eV at most). VASP in our DFT code's place moved 7 barriers by 0.01 eV on average (0.3% of their size, and 0.02 eV at most), and 4 vacancies' formation energies by 0.01 eV on average (0.3% of their size, and 0.02 eV at most). The search can miss a lower path or form. Of 53 routes that a test searched again, twice as hard and with other potentials, 4 ended with a saddle or a resting form over 0.1 eV lower, and 2 with one that much higher, by up to 23% of the barrier. ", "host": {"name": "ordered Ti₂CN", "structure": "rock salt with C and N in the γ-LiFeO₂ order, as a model of the random alloy", "space_group": "I4_1/amd (141)", "r²SCAN lattice constants, Å": [4.272, 4.272, 8.582], "r²SCAN bulk modulus, GPa": 280, "supercell": "128 sites, at least 12.08 Å from their images", "formation energy, eV per atom": {"r²SCAN": -1.54, "PBEsol": -1.47, "RPBE": -1.24, "optB86b-vdW": -1.49}, "r²SCAN mean Bader charges, e": {"Ti": 1.83, "C": -1.9, "N": -1.76}}, "values": {"migration barrier, eV": {"r²SCAN": 1.71, "PBEsol": 1.86, "RPBE": 1.55, "optB86b-vdW": 1.77}, "solution energy, eV": {"r²SCAN": 9.26, "PBEsol": 8.98, "RPBE": 8.63, "optB86b-vdW": 8.88}, "highest saddle over the guest's own element, eV": {"r²SCAN": 10.96, "PBEsol": 10.84, "RPBE": 10.17, "optB86b-vdW": 10.64}, "directions": "That barrier is for travel along [0 1 0] or any equivalent.", "migration barrier in all three dimensions, eV": {"r²SCAN": 2.34, "PBEsol": 2.47, "RPBE": 2.19, "optB86b-vdW": 2.39}, "with the guest never resting on a host atom's site": {"lowest such form over the lowest of all, eV": {"r²SCAN": 1.19, "PBEsol": 1.31, "RPBE": 1.08, "optB86b-vdW": 1.26}, "migration barrier from that form, eV": {"r²SCAN": 1.15, "PBEsol": 1.16, "RPBE": 1.11, "optB86b-vdW": 1.14}}, "agreement": "r²SCAN, PBEsol, RPBE and optB86b-vdW put the migration barrier from 1.55 to 1.86 eV, a spread of 18% of r²SCAN's value."}, "rates": {"about": "Each is log₁₀ of a rate in s⁻¹, as ν exp(−E/kT) with that functional's energy. ν is 6.1 THz, the frequency in a sine-shaped well of the limiting hop's r²SCAN height, length and mass. That leaves out the entropy and the number of equivalent hops, which can add two or more decades, and an error of 0.1 eV is 0.75 decades at 400 °C.", "one interstitial's passages over the highest saddle": {"100 °C": {"r²SCAN": -10.3, "PBEsol": -12.3, "RPBE": -8.1, "optB86b-vdW": -11.1}, "400 °C": {"r²SCAN": 0.0, "PBEsol": -1.1, "RPBE": 1.2, "optB86b-vdW": -0.5}, "800 °C": {"r²SCAN": 4.8, "PBEsol": 4.1, "RPBE": 5.5, "optB86b-vdW": 4.5}}}, "the lowest form, in r²SCAN": {"form": "The guest is on a site of Ti, 0.06 Å from its centre. Empty or shared site: Ti (4.2 Å from the guest). An atom of Ti (4.3 Å from the guest) lies off the sites, 1.85 Å from an atom of N. An atom of Ti (4.4 Å from the guest) lies off the sites, 1.85 Å from an atom of N.", "guest's nearest atoms' distances, Å": {"C": [2.13, 2.2, 2.29], "N": [2.16, 2.17, 2.22]}, "guest's Bader charge, e": 1.89, "guest's Bader volume, Å³": 10.7, "guest's moment, μB": 0.0, "relaxation volume, Å³": 25.0, "atoms around the guest (x y z from it, Å)": "C 0.00 0.04 -2.13; N 2.16 0.04 0.04; N -2.16 0.05 0.04; C 0.00 2.20 0.04; N 0.00 0.04 2.22; C 0.00 -2.29 0.04; Ti -0.02 -2.08 -2.17; Ti 2.22 -2.04 0.10; Ti -2.23 -2.03 0.03; Ti 0.01 2.18 -2.08; Ti 2.14 0.03 -2.15; Ti 2.13 2.17 0.06; Ti -2.15 0.06 -2.15; Ti -2.13 2.17 0.07; Ti 0.03 -2.03 2.26; Ti 0.00 2.16 2.17; Ti -2.15 0.03 2.23; Ti 2.16 0.06 2.23"}, "the highest saddle, in r²SCAN": {"on a hop in which": "the guest moves 0.76 Å", "guest's nearest atoms' distances, Å": {"N": [1.93, 1.93], "Ti": [2.25, 2.25], "C": [2.47, 2.47, 2.48, 2.48]}, "guest's Bader charge, e": 1.37, "guest's Bader volume, Å³": 10.7, "guest's moment, μB": 0.0, "relaxation volume, Å³": 28.6, "atoms around the guest (x y z from it, Å)": "N -0.01 1.39 1.35; N -0.01 -1.39 -1.35; Ti -0.01 1.63 -1.56; Ti -0.01 -1.63 1.56; C 1.97 1.06 -1.06; C 1.97 -1.06 1.06; C -1.98 1.06 -1.06; C -1.98 -1.06 1.06; Ti 2.19 -1.16 -1.14; Ti 2.19 1.16 1.14; Ti -2.20 1.16 1.14; Ti -2.20 -1.16 -1.14; Ti -0.01 1.10 3.32"}, "path": {"about": "Energies here are r²SCAN's with the quicker settings, over form A, which is the lowest with the final ones. These hops can be repeated without end, and each round advances the guest by 2.14 Å along [0 1 0] on average.", "forms": {"A": {"energy, eV": 0.0, "form": "The guest is on a site of Ti, 0.06 Å from its centre. Empty or shared site: Ti (4.2 Å from the guest). An atom of Ti (4.3 Å from the guest) lies off the sites, 1.85 Å from an atom of N. An atom of Ti (4.4 Å from the guest) lies off the sites, 1.85 Å from an atom of N."}, "B": {"energy, eV": 0.12, "form": "The guest is on a site of Ti, 0.02 Å from its centre. An atom of Ti (3.0 Å from the guest) lies off the sites, 1.86 Å from an atom of N."}, "C": {"energy, eV": 0.2, "form": "The guest is on a site of Ti, 0.07 Å from its centre. Empty or shared site: Ti (3.1 Å from the guest). An atom of Ti (2.8 Å from the guest) lies off the sites, 1.84 Å from an atom of N. An atom of Ti (3.6 Å from the guest) lies off the sites, 1.85 Å from an atom of N."}, "D": {"energy, eV": 0.12, "form": "The guest is on a site of Ti, 0.02 Å from its centre. An atom of Ti (3.8 Å from the guest) lies off the sites, 1.87 Å from an atom of N."}, "E": {"energy, eV": 0.13, "form": "The guest is on a site of Ti, 0.09 Å from its centre. Empty or shared site: Ti (3.1 Å from the guest). An atom of Ti (2.8 Å from the guest) lies off the sites, 1.86 Å from an atom of N. An atom of Ti (3.7 Å from the guest) lies off the sites, 1.85 Å from an atom of N."}, "F": {"energy, eV": 0.31, "form": "The guest is on a site of Ti, 0.19 Å from its centre. An atom of Ti (2.6 Å from the guest) lies off the sites, 1.86 Å from an atom of N."}, "G": {"energy, eV": 1.31, "form": "The guest lies off the sites, 1.15 Å from the nearest. Empty or shared site: Ti (1.2 Å from the guest). An atom of Ti (2.1 Å from the guest) lies off the sites, 1.84 Å from an atom of N."}}, "hops": [{"from": "B", "to": "C", "in which": "an atom of Ti moves 0.61 Å", "top, eV": 0.24}, {"from": "C", "to": "D", "in which": "an atom of Ti moves 2.28 Å and an atom of Ti moves 1.58 Å", "top, eV": 0.91}, {"from": "D", "to": "C", "in which": "an atom of Ti moves 1.54 Å", "top, eV": 0.72}, {"from": "C", "to": "B", "in which": "an atom of Ti moves 0.61 Å", "top, eV": 0.24}, {"from": "B", "to": "E", "in which": "an atom of Ti moves 0.58 Å", "top, eV": 0.18}, {"from": "E", "to": "F", "in which": "an atom of Ti moves 0.52 Å", "top, eV": 0.31}, {"from": "F", "to": "G", "in which": "an atom of Ti moves 1.6 Å and the guest moves 1.0 Å", "top, eV": 1.63}, {"from": "G", "to": "G", "in which": "the guest moves 0.76 Å", "top, eV": 1.76}, {"from": "G", "to": "F", "in which": "an atom of Ti moves 1.6 Å and the guest moves 1.0 Å", "top, eV": 1.63}, {"from": "F", "to": "E", "in which": "an atom of Ti moves 0.52 Å", "top, eV": 0.31}, {"from": "E", "to": "B", "in which": "an atom of Ti moves 0.58 Å", "top, eV": 0.18}]}, "run_times": ["r²SCAN relaxation of the perfect supercell, in our DFT code (128 atoms): 63 s on 16 vCPUs (AMD EPYC).", "r²SCAN single points at the full cutoff, on the fine mesh with a search for lower electronic states, and on the coarse mesh, in our DFT code (128 atoms): 909 s on 16 vCPUs (AMD EPYC).", "single points in PBEsol, RPBE, optB86b-vdW, in our DFT code (128 atoms): 143 s on 8 vCPUs (AMD EPYC).", "relaxations of a reference crystal or molecule in each functional, in our DFT code, 10 runs (1 to 8 atoms): 5 to 119 s each on 8 vCPUs (AMD EPYC).", "a search for forms and paths with the learned potential PET-OMat-S 1.0, which only proposes structures, 2 runs (129 atoms): 2,779 to 3,009 s each on 8 vCPUs (Intel Xeon).", "a stretch of the search for the lowest path, which is many r²SCAN relaxations and elastic bands, in our DFT code (129 atoms): 740 s on one H100.", "r²SCAN single points at the full cutoff, on the fine mesh with a search for lower electronic states, and on the coarse mesh, in our DFT code, 6 runs (129 atoms): 39 to 51 s each on one H100.", "single points in PBEsol, RPBE, optB86b-vdW, in our DFT code (129 atoms): 36 s on one H100."]}